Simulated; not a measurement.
{"reaction": "AlH(CH3)2 + CH3OH → AlH(CH3O)(CH3) + CH4", "what": "Protolysis in the gas: the CH3O of CH3OH takes the place of CH3 on Al, and that leaves with its H.", "about": "One reaction of two uncharged molecules in the gas. The first is a precursor for atomic layer or chemical vapour deposition, a fragment of one or the product of its earlier exchanges, and the other a co-reactant, etchant, by-product or radical that it may meet. Such reactions run where doses overlap, and are only analogues of those on a surface. The reaction was listed by rule, so the same pair may react faster in another way, and its molecules may never have been made. Each is taken as a monomer, though some, such as BH3 and many of Al's, dimerise. Formulas show which atoms are joined, and no multiple bonds.", "method": {"program": "PySCF 2.15.1, in Gaussian basis sets with density fitting. Elements beyond Kr have scalar-relativistic core potentials, and lighter ones no relativity.", "search": "The learned potential OrbMol-v2 searched each molecule's shapes, conformers and spins. It sought the path from random guesses with the bonds half made, and by drawing the free molecules together, and followed each saddle down on both sides. Isomers of one complex are taken to interconvert freely.", "structures": "The lowest few forms of each molecule and the lowest path's saddles were relaxed in ωB97X-D3(BJ), in def2-TZVP with def2-SVP on C and H. So were that path's intermediates, and the reactants' complex and the deepest one where the potential binds them by over 34 kJ/mol, in one whole spin. That functional also gave the harmonic vibrations (by finite differences), the dipoles, the Mayer bond orders and the Hirshfeld charges, whose free atoms are spherical, spin-restricted Hartree–Fock ones.", "energies": "Single points on those structures in def2-TZVPD, with no counterpoise correction. ωB97M-V is the main method, and each molecule has the spin that is lowest in it. Open shells are unrestricted, and so is a singlet saddle, pair's complex or molecule with a partly filled d shell, where ωB97X-D3(BJ) finds that lower. Those states were tested for stability only in that functional, from which the others start. The d⁰ molecules of Cr, Ru and Os were tested too, unless a doubt says otherwise, but are taken as open shells only where all four functionals prefer that by 8 kJ/mol or more, since exact exchange favours it. Other singlet molecules are restricted and untested. r²SCAN has no exact exchange, and usually puts barriers too low. Spin–orbit coupling is left out, but for the levels of free O, OH and halogen atoms, which are from separate first-order PBE0 runs in our DFT code.", "CCSD(T)": "On restricted Hartree–Fock orbitals with a frozen core, in def2-TZVPP, plus MP2's change on going to def2-QZVPP. It isn't extrapolated to a complete basis. Transition metals' outer s and p shells, and the d shells of Ga to Br and In to I, are correlated in these valence bases with no counterpoise correction, which overbinds their saddles and complexes (by up to 26 kJ/mol, or 39%, in a few tests in MP2).", "thermal_terms": "Ideal gases at 1 bar, of rigid rotors with unscaled harmonic vibrations, each in one conformer. The entropy of modes under about 100 cm⁻¹ is damped by Grimme's formula. All the methods share these terms.", "rates": "Transition-state theory from the free reactants over each saddle, with Eckart's tunnelling. That is in series with their meeting, as hard spheres 5 Å across, and with the products' parting, by detailed balance with such a meeting (or for a single product, with its falling apart at kT/h). They're forward rates, in the limit of high pressure, with any complex in a steady state. An error of 10 kJ/mol changes one eightfold at 300 °C. The shared entropies' error can be tenfold too, and isn't in the spread."}, "known_errors": ["Against measurements on small molecules, ωB97M-V missed three of our five marks. Its reaction enthalpies are off by 7 kJ/mol on average (8%) in 27 cases with no transition metal, which passed, and by 20 (24%) in 14 with one, which missed. Its 16 rates of abstraction are off threefold on average, which passed. Its 12 other rates are off twentyfold, and their changes between like cases by 106%, which missed. The worst are its only two of transition metals: Ti(NMe2)4 with NH3 is ten million times too slow, for no known reason, and Fe(CO)4 with H2, which changes spin, 20,000 times too fast. Its 20 activation energies are off by 7 kJ/mol (42%), which missed. In that order CCSD(T), which lacks that Ti case, is off by 6%, 16%, elevenfold, eightfold and 21%. Four more cases have no calculated rate. Nearly all the rates are of silanes and germanes, and none is of Mo, W, Ru, Rh or Ir, nor of an exchange between centres, a silylation, an addition to an oxo or a transfer of O.", "In 47 random cases with a rate, most of them small, a separate search from other random starts gave one over ten times higher in 1 (2%), by 300,000 times, and over ten times lower in 2.", "DFT refines only the potential's lowest saddle for a stage, unless that fails. "], "molecules": {"AlH(CH3)2": {"spin": "singlet", "reacting_bonds": ["Al–C 1.95 Å, order 1.06"], "charges_e": ["Al +0.55"], "dipole_D": 0.75, "symmetry_number": 2}, "CH3OH": {"spin": "singlet", "reacting_bonds": ["H–O 0.96 Å, order 0.98"], "dipole_D": 1.78, "symmetry_number": 1}, "AlH(CH3O)(CH3)": {"spin": "singlet", "reacting_bonds": ["Al–O 1.70 Å, order 1.15"], "charges_e": ["Al +0.58"], "dipole_D": 0.31, "symmetry_number": 1}, "CH4": {"spin": "singlet", "reacting_bonds": ["H–C 1.10 Å, order 1.00"], "dipole_D": 0.0, "symmetry_number": 12}}, "reaction_enthalpy_at_298_K_kJ_mol": {"ωB97M-V": -145.0, "PW6B95-D3(BJ)": -147.4, "PBE0-D3(BJ)": -139.2, "r²SCAN-D4": -149.3, "CCSD(T)": -147.2, "range": "10.1 kJ/mol, 7% of their mean size", "signs": "agree"}, "of_which_zero_point_kJ_mol": 1.8, "reaction_entropy_at_298_K_J_mol_K": -28.3, "ωB97M-V_reaction_free_energy_at_1_bar_kJ_mol": {"100 °C": -134.4, "200 °C": -131.5, "300 °C": -128.5, "400 °C": -125.4}, "paths": [{"whole_spin": "singlet", "tries": 128, "path": "The lowest found. A lower one may exist.", "stages": [{"saddle_between": "the reactants' complex and the products' complex, by descents on the potential, whose saddle is like this one", "imaginary_mode_cm-1": "1278i", "enthalpy_over_the_free_reactants_at_298_K_kJ_mol": {"ωB97M-V": -21.3, "PW6B95-D3(BJ)": -20.7, "PBE0-D3(BJ)": -29.6, "r²SCAN-D4": -40.7, "CCSD(T)": -19.5, "range": "21.2 kJ/mol, 80% of their mean size", "signs": "agree"}, "of_which_zero_point_kJ_mol": -1.2, "entropy_at_298_K_J_mol_K": -166.1, "parting": ["Al–C 2.13 Å, order 0.66", "H–O 1.19 Å, order 0.47"], "forming": ["Al–O 1.88 Å, order 0.60", "H–C 1.48 Å, order 0.38"], "other_bonds_between_the_two": ["Al–H 1.80 Å, order 0.14"], "charge_on_the_first_reactants_atoms_e": -0.02, "structure_Å": "Al 0.00 0.00 0.00; C 1.90 0.19 0.40; H 2.13 -0.11 1.43; H 2.24 1.23 0.28; H 2.51 -0.44 -0.27; C -1.13 1.54 0.94; H -0.94 0.94 1.85; H -0.65 2.52 1.12; H -2.22 1.67 0.92; H -0.78 -1.38 0.09; C -1.56 0.42 -2.41; H -1.16 -0.46 -2.94; H -2.46 0.11 -1.86; H -1.83 1.19 -3.15; O -0.56 0.93 -1.53; H -0.99 1.41 -0.52"}], "lowest_complexes_found": [{"what": "the reactants' complex", "enthalpy_over_the_free_reactants_at_298_K_kJ_mol": {"ωB97M-V": -83.3, "PW6B95-D3(BJ)": -80.3, "PBE0-D3(BJ)": -80.7, "r²SCAN-D4": -85.5, "range": "5.2 kJ/mol, 6% of their mean size", "signs": "agree"}, "entropy_at_298_K_J_mol_K": -153.7, "parting": ["Al–C 1.97 Å, order 1.03", "H–O 0.97 Å, order 0.94"], "forming": ["Al–O 2.01 Å, order 0.41", "H–C 2.94 Å, order 0.00"], "charge_on_the_first_reactants_atoms_e": -0.29}]}], "rates": {"°C": [100, 200, 300, 400], "log10_rate_constant_cm3_per_molecule_and_s": {"ωB97M-V": [-12.1, -12.5, -12.8, -12.9], "PW6B95-D3(BJ)": [-12.2, -12.6, -12.8, -13.0], "PBE0-D3(BJ)": [-11.0, -11.6, -12.0, -12.3], "r²SCAN-D4": [-9.7, -10.4, -11.0, -11.4], "CCSD(T)": [-12.4, -12.7, -12.9, -13.1], "range": [2.7, 2.3, 1.9, 1.7]}, "ωB97M-V_log10_chance_per_collision": [-2.8, -3.3, -3.6, -3.7], "ωB97M-V_limited_at_300_°C_by": "a saddle", "ωB97M-V_tunnelling_factor_at_the_highest_saddle": [1.0, 1.0, 1.0, 1.0]}, "doubts": ["Some of these results are doubtful; see the notes after them."], "notes_on_the_results": {"doubts": ["Its highest saddle lies below the free reactants in electronic energy, where transition-state theory overstates the rate. No barrier was sought on the way into the complex before it."]}, "run_times": ["search over shapes, conformers and spins, with the learned potential OrbMol-v2, 4 runs (5 to 11 atoms): 9 to 21 s each on 4 vCPUs (AMD EPYC, Intel Xeon).", "ωB97X-D3(BJ) relaxations and vibrations, and single points in four functionals, in PySCF, 4 runs (5 to 11 atoms): 15 to 275 s each on 4 vCPUs (AMD EPYC, Intel Xeon).", "search for a reaction's path, with the learned potential OrbMol-v2, 2 runs (16 atoms): 195 to 289 s each on 16 vCPUs (AMD EPYC, Intel Xeon).", "ωB97X-D3(BJ) saddle search and vibrations, and single points in four functionals, in PySCF (16 atoms): 428 s on 8 vCPUs (AMD EPYC).", "ωB97X-D3(BJ) relaxation of a complex, its vibrations, and single points in four functionals, in PySCF (16 atoms): 402 s on 8 vCPUs (AMD EPYC).", "CCSD(T) in a triple-zeta basis, and MP2 in that and a quadruple-zeta one, in PySCF (16 atoms): 770 s on 16 vCPUs (AMD EPYC).", "CCSD(T) in a triple-zeta basis, and MP2 in that and a quadruple-zeta one, in PySCF, 3 runs (5 to 10 atoms): 7 to 158 s each on 4 vCPUs (AMD EPYC).", "CCSD(T) in a triple-zeta basis, and MP2 in that and a quadruple-zeta one, in PySCF (11 atoms): 134 s on 8 vCPUs (AMD EPYC)."]}